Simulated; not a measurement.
{"formula": "Fr2TlLaI6", "space_group": "Fm-3m", "property": "effective masses", "method": {"name": "r²SCAN+rVV10 without spin–orbit coupling or phonons, as the bare bands' conductivity masses, averaged over each edge's carriers at 300 K", "program": "The DFT code and BoltzTraP2 26.3.1"}, "notes": ["The distance to the next band is the least at one k-point, among the states within 0.1 eV of the edge.", "A density-of-states mass gives the effective density of states at 300 K, and can lie under the conductivity mass where a band isn't parabolic.", "Spin–orbit coupling on its heavy atoms can change the masses markedly.", "The remaining notes are on the crystal's structure and ground state.", "Nearly all the compounds of Fr from which the hull is built are copies of like elements' compounds, so a missing competing phase is likelier than usual.", "Without spin–orbit coupling, the gap in r²SCAN+rVV10 of a halide of Tl or Pb is typically about 10% too narrow.", "With spin–orbit coupling a gap in r²SCAN+rVV10 is usually too narrow, so it needn't be nearer the real one than the gap without."], "caution": "Some of these results are doubtful; see the notes after them.", "values": {"electron_mass_mₑ": 49, "electron_density_of_states_mass_mₑ": 27, "effective_density_of_conduction_states_at_300_K_per_cm3": 3.6e+21, "conduction_bottom_at": "Γ", "distance_to_the_next_conduction_band_eV": 0.0, "hole_mass_mₑ": 0.54, "hole_density_of_states_mass_mₑ": 1.3, "effective_density_of_valence_states_at_300_K_per_cm3": 3.5e+19, "valence_top_at": "L", "distance_to_the_next_valence_band_eV": 0.7}, "structure": {"cell": {"a": 12.838}, "sites": [["Fr", "8c", 0.25, 0.25, 0.25], ["Tl", "4a", 0, 0, 0], ["La", "4b", 0.5, 0.5, 0.5], ["I", "24e", 0.2565, 0, 0]], "relaxed_in": "r²SCAN+rVV10", "starting_structure": "a guess, made by putting other elements into a known structure and scaling its cell"}, "ground_state": {"method": "r²SCAN+rVV10", "program": "dft", "energy_above_hull_meV_per_atom": 64, "magnetic_order": "none"}, "notes_on_the_results": {"notes": ["HSE06 puts the conduction bottom at L, so the electrons' masses may differ from these.", "With spin–orbit coupling the conduction bottom is at W, so the electrons' masses may differ from these."], "on_the_method": {"known_error": "We have no test on bands as narrow as its electrons', whose masses depend strongly on the functional, and whose real carriers often hop as small polarons."}}, "run_times": {"this_property": ["r²SCAN+rVV10 single point with band energies (10 atoms, 16 k-points, bands at 10 k-points): 28 s on 4 vCPUs (Intel Xeon).", "r²SCAN+rVV10 single point with band energies, 4 runs (10 atoms, 16 k-points): from 41 s (bands at 69 k-points) to 1.9 min (bands at 320 k-points) on 16 vCPUs (Intel Xeon), summing to 5.2 min.", "BoltzTraP2, band interpolation and Boltzmann transport (10 atoms, 12 bands, 193 irreducible k-points): 6 s on 4 vCPUs (AMD EPYC).", "Together these used 86 vCPU-minutes."]}}